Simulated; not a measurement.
{"formula": "YPd5Sn2", "space_group": "Immm", "property": "plasma frequency and Fermi velocity", "method": {"name": "r²SCAN", "program": "The DFT code and BoltzTraP2 26.3.1", "known_error": "In our tests on 28 metals, its plasma frequencies missed the measured ones by 13% in the median and were mostly too high, most of all in the magnets Fe and FeSn, at 1.7 and 2.6 times the measured."}, "notes": ["BoltzTraP2 interpolated the bands from 249 irreducible k-points. The sums over the Fermi surface are at 300 K, without spin–orbit coupling. The plasma frequency is Drude's, unscreened. All electrons are taken to have one mean free path λ, which isn't calculated. Correlations that make electrons heavier are left out."], "caution": "The crystal's structure or ground state is in some doubt; see the notes after the results.", "structure": {"cell": {"a": 4.203, "b": 5.697, "c": 12.644}, "sites": [["Y", "2a", 0, 0, 0], ["Pd", "2d", 0.5, 0, 0.5], ["Pd", "8l", 0, 0.2412, 0.3859], ["Sn", "4j", 0.5, 0, 0.2867]], "relaxed_in": "r²SCAN", "starting_structure": "a guess, made by putting other elements into a known structure and scaling its cell"}, "values": {"plasma_frequency_eV": 4.15, "rms_fermi_velocity_1e5_m_per_s": 5.59, "resistivity_times_mean_free_path_1e-16_ohm_m2": 17.6, "lowest_plasma_frequency_eV": 2.91, "highest_plasma_frequency_eV": 5.09, "resistivity_times_mean_free_path_along_best_axis_1e-16_ohm_m2": 11.5, "resistivity_times_mean_free_path_along_worst_axis_1e-16_ohm_m2": 29.4}, "ground_state": {"method": "r²SCAN", "program": "dft", "energy_above_hull_meV_per_atom": 54, "magnetic_order": "none"}, "notes_on_the_results": {"notes": ["The plasma frequency is 5.09 eV along a, 4.16 along c and 2.91 along b, with a root mean square of 4.15. On their own k-mesh, these sums have 0.40 states per eV and atom at the Fermi level.", "The resistivity times λ is 11.5 × 10⁻¹⁶ Ω m² along a, 20.2 along c and 29.4 along b, with a harmonic mean of 17.6.", "The remaining notes are on the crystal's structure and ground state.", "The crystal's relaxation moved far from the starting structure."]}, "run_times": {"this_property": ["r²SCAN single point with band energies (8 atoms, 320 k-points, bands at 93 k-points): 21 s on 4 vCPUs (AMD EPYC).", "r²SCAN single point with band energies, 2 runs (8 atoms, 320 k-points): 13 s (bands at 249 k-points) and 16 s (bands at 320 k-points) on 16 vCPUs (AMD EPYC).", "BoltzTraP2, band interpolation and Boltzmann transport, 2 runs (8 atoms, 5 bands): 5 s (93 irreducible k-points) and 7 s (249 irreducible k-points) on 4 vCPUs (AMD EPYC).", "Together these used 9.9 vCPU-minutes."]}}